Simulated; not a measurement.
{"formula": "Ta2PdS5", "space_group": "Cmcm", "property": "Bader charges", "method": {"name": "r²SCAN+rVV10, with Bader's analysis of the density", "program": "our DFT code", "known_error": "In our tests on over 100 crystals, our DFT code's and VASP's mean charges of an element differed by 0.01 e in the median, and by about 0.3 e at most, in perchlorates, where our DFT code's match a calculation with all the electrons."}, "notes": ["Sites are numbered by element in the order of the structure's list, and are given only where an element's atoms differ by 0.05 e or more.", "A Bader charge is not an oxidation state: in a salt it's usually smaller, and in an alloy it also counts how the atoms share the space.", "Our own script averages the atoms' charges, and gives any maximum of the density on a bond between two like atoms of a non-metal or metalloid to those atoms.", "Electrons between the atoms, as in an electride, count as an atom's unless the density has a maximum there.", "The values leave out spin–orbit coupling.", "The remaining notes are on the crystal's structure and ground state.", "The ground state's two gaps alone don't show whether spin–orbit coupling has inverted the bands."], "caution": "The crystal's structure or ground state is in some doubt; see the notes after the results.", "values": {"mean_charges_e": {"Pd": -0.05, "Ta": 2.09, "S": -0.83}, "charges_of_unlike_sites_e": {"S1": -0.71, "S2": -0.77, "S3": -0.95}, "mean_basin_volumes_Å3": {"Pd": 17.8, "Ta": 11.8, "S": 24.6}}, "structure": {"cell": {"a": 3.464, "b": 12.511, "c": 15.234}, "sites": [["Pd", "4c", 0, 0.1662, 0.25], ["Ta", "8f", 0, 0.2931, 0.6072], ["S", "4c", 0, 0.8013, 0.25], ["S", "8f", 0, 0.0693, 0.1152], ["S", "8f", 0, 0.3368, 0.0568]], "relaxed_in": "r²SCAN+rVV10", "starting_structure": "a guess, made by putting other elements into another crystal's structure, and relaxing or resizing it with learned potentials"}, "ground_state": {"method": "r²SCAN+rVV10", "program": "our DFT code", "energy_above_hull_meV_per_atom": 60, "magnetic_order": "none"}, "notes_on_the_results": {"notes": ["The remaining notes are on the crystal's structure and ground state.", "Another structure of this formula, one built by analogy with a form of Nb₂PdS₅, in space group C2/m, lies 57 meV per atom below the crystal.", "The ground state's bands, in r²SCAN+rVV10, touch or overlap only slightly, and that functional can close a real gap."]}, "run_times": {"this_property": ["Our DFT code, r²SCAN+rVV10 single point with Bader charges (16 atoms, 324 k-points): 21 s on 16 vCPUs (AMD EPYC)."]}}